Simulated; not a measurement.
{"film": "amorphous In–Ga–Zn oxide (In:Ga:Zn = 3:2:1)", "defect": "one F in place of an O", "series": "F atoms in place of O in amorphous In–Ga–Zn oxide (In:Ga:Zn = 3:2:1), from site to site", "method": "Plane-wave PAW DFT in our DFT code, at the one k-point (¼, ¼, ¼) and at the film's own fixed lattice. r²SCAN found the structures, with the middle of a smooth cutoff at 330 eV in the searches and then at 540 eV. HSE06, DD-PBE0 and HISS are single points at those structures, at 510 eV. DD-PBE0 has 1/ε∞ = 0.267 of exact exchange, by the film's calculated ε∞, and HISS is a double range-separated hybrid. An even number of electrons was relaxed without spin, and then tested for a lower magnetic state in r²SCAN, but not in the hybrids. \"HSE06, relaxed\" is no single point, but has each structure converged again in HSE06. At each charge DFT relaxed starting structures about the site. Where a first round of those gave a form of the wanted sort, with an even number of electrons, a learned potential proposed more. The lowest form of that sort was taken, which needn't be the lowest in the cell. Where hops were searched, it then settled, step by step, into any lower minimum that it reaches with its charge kept, either over less than 0.2 eV or, if that minimum is no hop away, by a way no higher than its lowest hop. The film wasn't annealed about it. At +1 it's the ion F⁻ at the chosen O's site, or within 2.5 Å of it. At −1, r²SCAN searched for a form that traps two further electrons on metals, of which one lies within 4.2 Å of that site or of the ion. Where there is none, or the level (+1/−1) lies over the conduction edge, it's a shallow donor as far as this search shows, and any such trap is at most metastable. Its starts had the ion at or beside its site, so that form and level are for an ion that has had no time to diffuse away. Parting into a neutral vacancy and a distant ion is often lower, and is estimated apart, where both were calculated. That adds the vacancy's formation energy to that of the added ion that is its cell's lowest in r²SCAN, with no interaction or barrier. Charge 0 wasn't searched, since all three traps of one electron that we tested gave it to the band in a larger cell. A hop moves the defect by over 1.5 Å, or changes which anions are bonded to each other. It keeps its charge all the way, and in r²SCAN has a barrier back of at least 0.15 eV. Ways on which the charge leaves for a band weren't aimed at, and don't count. A move of under 2.5 Å counts only if the ion both loses a metal and gains one. Changing places with an O was hardly searched. A hop may only cross the void that it's in, and leaving that can take several times as much, so the lowest doesn't show how mobile it is. Its hops were aimed at places between the film's atoms. Most leave its own site vacant, though an O may move in. Those by way of a second vacancy, which may be far lower, weren't searched. A hop's barrier is r²SCAN's highest saddle over the start, with no zero-point energy or correction for images. Where it has several, those within 0.1 eV of that one were tested too, and some lower ones, as where its prefactor is large. Its rate adds the waiting time over any of them that lengthens the wait by a quarter or more in some method. An untested one may still be the slowest. A rate is along that one way, and counts no time in any minimum but the start. A hop's end may fall further. A single hop may be undone, so these aren't the activation energies of diffusion. Climbing-image nudged elastic bands (NEBs) ran towards the likeliest neighbouring minima. A saddle was sought at each hump, and any that converged was relaxed down both sides, until saddles, or NEBs with no hump, joined the two ends, or a few rounds had run. The lowest hops found are given, with each sort of end in turn. Rates are from harmonic transition-state theory with quantum modes and no thermal expansion, times Skodje and Truhlar's tunnelling factor for a parabolic barrier. A prefactor is one saddle's rate divided by exp(−barrier/kT), so it includes the zero-point energy, which the barrier leaves out. Every method's rate has r²SCAN's prefactor, in which any other mode within 15 cm⁻¹ of zero counts as 15. The modes are the whole cell's, at the lower cutoff. Structures and charges are r²SCAN's. A way that was still unjoined after a few rounds of NEBs was dropped, unless those put it under every joined hop, in which case more were run. In, Ga and Zn count as bonded to O, F or N within 2.65, 2.35 and 2.5 Å, and to Cl within 0.35 more. Two anions are bonded within 2.1 Å, or 2.3 with Cl. A metal's count of O leaves out an added O₂. Its bond to O is broken or made if it passes that length by 0.15 Å on both sides.", "film's_making": "The film is modelled by 8 cubic, periodic and stoichiometric cells of 174 atoms, with no surface and no hydrogen of their own. A learned potential cooled each from a melt, at 10 K/ps from 1,900 to 700 K, at no pressure. r²SCAN relaxed the cells to zero pressure, though a cube keeps a shear stress of about 1 GPa, and aged them: it put a vacancy (neutral, and +2) or a proton at each O, or a hydride beside each metal atom, relaxed, undid that and relaxed again, and kept any form that was over 0.04 eV lower with no O–O or metal–metal bond. A wider search can still find lower ones. A sputtered or ALD film isn't made so, and its structure may differ.", "known_errors": "At 14 sites of seven such defects in two compositions, r²SCAN's search was repeated with about twice the starts and paths. Two, of F and Cl in an O's place, found lower starts and hadn't ended. Of the others' 14 lowest barriers, eight stayed within 0.05 eV, and six fell, by 3 to 23%, so a lower hop is often missed. Converged again in cells four times as large, in r²SCAN at the lower cutoff, 13 barriers moved by 0.06 eV (root mean square; 4% of their mean), and one of them by about 20%. Another, which moves 26 atoms, didn't converge there. At the same structures, 94 r²SCAN barriers, none of them O₂'s, differed in VASP by 0.05 eV (root mean square; 4% of their mean), and the oxide ion's by 9%. Against the RPA at the same structures, 131 barriers of F, Cl, N₂ and the oxide ion differed by 8% in r²SCAN, 4% in HSE06, 5% in DD-PBE0 and 14% in HISS (root mean squares, over their mean of 1.3 eV). These defects' prefactors weren't tested, and nor was the harmonic approximation.", "lab_check": "We know of no measured barrier or rate that is surely this defect's, so these values are unchecked.", "cell": {"atoms": "In36 Ga24 Zn12 O102", "side_Å": 13.07, "film's_density_g/cm³": 6.15}, "site": "cell 1, site 157 (In2GaZn), an O that was chosen at random, apart from its cell's others", "charges": [{"charge": "+1", "start": {"it_is": "a fluoride ion", "its_anions": [{"atom": "F", "its_metals_(and_how_many_O_each_has)": "Ga at 1.90 Å (3 O), Zn at 2.16 Å (4 O)", "Bader_charge_e": -0.79}]}, "search": "18 relaxations at neighbouring places, 8 NEBs and 6 saddles, some of which may be the same", "hops": [{"hop": "F moves to another place", "its_move_Å": 4.11, "its_metals": {"kept": "none", "lost": "GaZn", "gained": "InGaZn"}, "from_its_site_at_the_start_and_the_end_Å": [0.3, 4.1], "an_O_ends_within_1_Å_of_where_it_was": false, "saddles_on_the_way": 1, "film's_change": {"furthest_move": "F by 4.11 Å", "move_over_0.5_Å": "1 F and 1 O", "bonds_made": "1 In–O"}, "saddle": {"its_unstable_mode_moves_most": "F", "its_anions": [{"atom": "F", "its_metals_(and_how_many_O_each_has)": "In at 2.04 Å (4 O), In at 2.56 Å (5 O)", "Bader_charge_e": -0.78}], "atoms_within_3.5_Å_of_the_moving_F_xyz": "F 0.00 0.00 0.00; In -1.19 0.24 1.64; In 2.37 0.15 -0.95; O 2.17 -1.18 0.82; Zn 0.93 -2.48 -0.15; O -2.29 -0.25 -1.39; O -0.02 1.62 -2.18; O 0.64 0.80 2.55; O 1.46 -1.47 -1.84; Ga 1.98 -0.44 2.47; Ga -1.83 -1.94 -1.79; Ga -1.72 1.03 -2.52; O 2.77 1.93 0.16; O -3.18 0.51 1.18; O -0.76 -3.22 -0.98; O -1.82 -1.60 2.52", "imaginary_wavenumber_cm⁻¹": 72}, "end": {"it_is": "a fluoride ion", "its_anions": [{"atom": "F", "its_metals_(and_how_many_O_each_has)": "In at 2.10 Å (4 O), Zn at 2.11 Å (5 O), Ga at 2.23 Å (4 O)", "Bader_charge_e": -0.79}]}, "end_over_the_start_eV": {"r²SCAN": 1.87, "HSE06": 1.89, "DD-PBE0": 1.88, "HISS": 1.85, "HSE06, relaxed": 1.9}, "barrier_eV": {"r²SCAN": 2.06, "HSE06": 2.07, "DD-PBE0": 2.06, "HISS": 2.03, "HSE06, relaxed": 2.07}, "barrier's_range_across_methods": {"eV": 0.04, "percent_of_their_mean": 2}, "zero-point_change_eV": 0.04, "rates": {"100 °C": {"prefactor_THz": 0.61, "log10_of_the_rate_per_second": {"r²SCAN": -16.0, "HSE06": -16.2, "DD-PBE0": -16.0, "HISS": -15.6, "HSE06, relaxed": -16.2}, "range_in_decades": 0.6}, "250 °C": {"prefactor_THz": 0.74, "log10_of_the_rate_per_second": {"r²SCAN": -8.0, "HSE06": -8.1, "DD-PBE0": -7.9, "HISS": -7.7, "HSE06, relaxed": -8.1}, "range_in_decades": 0.4}, "400 °C": {"prefactor_THz": 0.81, "log10_of_the_rate_per_second": {"r²SCAN": -3.5, "HSE06": -3.6, "DD-PBE0": -3.5, "HISS": -3.3, "HSE06, relaxed": -3.6}, "range_in_decades": 0.3}}}], "barriers_of_the_other_hops_that_were_found,_in_r²SCAN_at_the_lower_cutoff_eV": [3.14, 3.51], "notes": ["r²SCAN's search also met a minimum 0.39 eV under the start, with the defect 2.4 Å away and 2 of the atoms moved by over 0.5 Å."]}], "note_on_the_runs": "A run of rough relaxations has up to four, with the time of all and the steps of the longest.", "run_times": ["rough r²SCAN relaxations of a search, in our DFT code, 5 runs (174 atoms): 488 to 828 s each on 4 vCPUs (AMD EPYC).", "rough r²SCAN bands, with their saddles and descents, in our DFT code, 8 runs (174 atoms): 287 to 2,522 s each on 4 vCPUs (AMD EPYC, AMD EPYC 9755, Intel Xeon).", "r²SCAN saddle search and single point, in our DFT code (174 atoms): 279 s on 8 vCPUs (Intel Xeon).", "single points in HSE06, DD-PBE0, HISS, with the search for lower states, in our DFT code, 2 runs (174 atoms): 40 to 41 s each on one H100.", "HSE06 saddle search and single point, in our DFT code (174 atoms): 32 s on one H100.", "r²SCAN relaxation and single point, in our DFT code (174 atoms): 603 s on 8 vCPUs (Intel Xeon).", "HSE06 relaxation and single point, in our DFT code (174 atoms): 33 s on one H100.", "the whole cell's rough r²SCAN force constants, by finite differences, in our DFT code, 2 runs (174 atoms): 216 to 246 s each on one H100."]}